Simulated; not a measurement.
{"formula": "NiVTe5", "space_group": "Cmcm", "property": "magnetic ground state among collinear orders", "method": {"name": "r²SCAN+rVV10", "program": "dft", "known_error": "On metals of V to Ni other than oxides and halides in our tests, it told rightly whether a magnet has a net moment or is an antiferromagnet in 82 of 96, made strong magnets' net moments 14% too large on average, and gave moments to 13 of 22 that have no magnetic order. Its competing phases and elements may have used any of our builds. Put on one zero, their energies agreed within 0.13 meV per atom in nine of ten, but about one magnetic run in fifty ended in another state."}, "notes": ["The moments are spins alone, and a site's is that within a sphere whose radius is about 0.4 of its atom's shortest bond.", "The values with spin–orbit coupling rest on a further run, with no atom moved and the spins started along c. All the others leave it out.", "Plain r²SCAN's moments in the antiferromagnetic metals that we tested were about right where the measured ones are large, but 1 to 2 μB too high where those are about 2 μB or less. Plain r²SCAN also gives moments, small or large, to many metals that have no magnetic order."], "caution": "Some of these results are doubtful; see the notes after them.", "structure": {"cell": {"a": 3.633, "b": 12.979, "c": 15.016}, "sites": [["Ni", "4a", 0, 0, 0], ["V", "4c", 0, 0.4865, 0.25], ["Te", "4c", 0, 0.8297, 0.25], ["Te", "8f", 0, 0.0981, 0.1461], ["Te", "8f", 0, 0.3937, 0.0772]], "relaxed_in": "r²SCAN+rVV10", "starting_structure": "a guess, made by putting other elements into another crystal's structure, and relaxing or resizing it with learned potentials"}, "values": {"magnetic_order": "antiferromagnetic", "kind_of_order_is_decided_in_this_method": true, "net_moment_μB_per_formula_unit": 0.0, "site_moments_μB": {"V": [0.94, -0.94]}, "with_spin_orbit": {"sizes_of_spin_moments_μB": {"V": 0.95}}, "without_it_on_the_same_k_points": {"sizes_of_spin_moments_μB": {"V": 0.97}}, "list_of_orders": [{"order": "the ground state's order (spins opposed in all of the V–V pairs at 3.62 Å, half at 6.78 Å and none at 7.49 Å)", "energy_meV_per_magnetic_atom": -15.2}, {"order": "spins opposed in all of the V–V pairs at 3.62 Å, half at 6.78 Å and all at 7.49 Å (0.7 μB on V)", "energy_meV_per_magnetic_atom": -10.0}, {"order": "spins opposed in half of the V–V pairs at 3.62 Å, 3/4 at 6.78 Å and none at 7.49 Å (0.7 μB on V)", "energy_meV_per_magnetic_atom": -6.8}, {"order": "spins opposed in half of the V–V pairs at 3.62 Å, 1/4 at 6.78 Å and none at 7.49 Å (0.7 μB on V)", "energy_meV_per_magnetic_atom": -5.8}, {"order": "no moments", "energy_meV_per_magnetic_atom": 0}]}, "ground_state": {"method": "r²SCAN+rVV10", "program": "dft", "energy_above_hull_meV_per_atom": 77}, "notes_on_the_results": {"notes": ["By their coarse meshes of k-points, the list's energies can be several meV off.", "Spins are opposed in all of the V–V pairs at 3.63 Å. The spins form alternating (110) layers, 3.5 Å apart.", "This is the lowest state found from 12 collinear starts. The list's distances and energies, per V, are from rougher runs with fewer k-points, on the structure relaxed from parallel spins. With the two compared states relaxed and with the full k-points, this state lies 21 meV per V below the state without moments. The list leaves out further states, from −2.5 up."]}}